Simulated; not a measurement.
{"material": "I4mm BaSrTi₂O₆(100) [perovskite (110)] on F-43m DyNiSb(110)", "family": "junctions of semiconductors and insulators", "design": {"substrate": "DyNiSb", "film": "BaSrTi2O6", "fit": 1}, "method": "One abrupt interface between two stoichiometric slabs in vacuum, at 0 K, with the film strained to the substrate. Indices are on the axes of each space group's standard setting. Each crystal was relaxed beforehand in r²SCAN+rVV10 in VASP. The learned potential PET-MAD ranked its faces and endings, and with D3 chose the arrangement, and but for magnetic metals and some other magnets set the film's thinning and inner displacements and each slab's far face, which DFT holds as they are. r²SCAN+rVV10 in our DFT code (PAW, 480 eV, dipole correction) relaxed up to 6 Å on each side of the interface, and the same atoms of each slab alone, for up to three pairs of endings. The values are those of the pair with the highest work of separation less the cost of its two cuts, which is the potential's less what the bare slabs gain in DFT. Band edges are those of the unstrained bulk crystals in HSE06, plus any spin–orbit shift from r²SCAN in VASP, lined up by the atoms' potentials in each slab's middle, and followed to the interface along any field there.", "check_against_measurements": {"summary": "The valence offsets were compared with published measurements on 103 pairs, whatever face was measured, and the conduction offsets on 40, many of them derived from measured gaps. They were 0.91 and 0.93 eV off (root mean square). Half of the valence offsets were within 0.38 eV, but 19 missed by over 1 eV, and the worst by 3.9 eV. Sorted afterwards, those with a face that is said to be made neutral by a partly filled plane, or with a warning of a field, did no better than predicting no change, and those with a gap of over 6 eV were about 1.2 eV off. The work and the dipole are unchecked. About a fifth of the library was added after this comparison: most of its magnets, ordered alloys and semimetals, every crystal of over 24 atoms, and those with Pr, Nd or a noble gas.", "properties": {"valence offset": {"bar": "missed, with a mean error in a change of 0.92 eV, against a bar of 0.35 and 1.76 for predicting no change", "least_change_taken_as_resolved": "0.95 eV"}, "conduction offset": {"bar": "missed, with a mean error in a change of 0.70 eV, against a bar of 0.35 and 1.42 for predicting no change", "least_change_taken_as_resolved": "0.95 eV"}}}, "known_limit": "Where our DFT code holds a lanthanide's 4f shell in the core, it uses pslibrary's PAW files with an added f projector. That projector was set by agreement with VASP, so a repeat in VASP isn't wholly independent. Our DFT code often warns that a k-mesh, which is shifted off Γ, lacks the crystal's symmetry. For 107 bulk crystals with that warning, the HSE06 gaps were within 0.1 eV of VASP's. Its effect on the slabs is untested.", "warnings": ["The 4f electrons of Dy are held in the core, as for a trivalent atom, by pslibrary's PAW files with an added f projector that was set by agreement with VASP.", "BaSrTi₂O₆ is a small ordered cell, which stands for a crystal whose mixed atoms are usually disordered. Its gap and band edges may differ from a random one's by a few tenths of an eV.", "Nothing tests how far the two crystals would react in time, or whether this interface could be grown. Other faces, endings or oxygen contents can give very different values."], "caution": "Some of these results are doubtful; see the notes after them.", "substrate": {"formula": "DyNiSb", "space_group": "F-43m", "lattice_lengths_A": [6.294, 6.294, 6.294], "face": "(110)", "cells_in_the_ending": 1, "outer_planes_before_relaxing": "DyNiSb, DyNiSb at 2.2 Å", "on_the_relaxed_bare_face": "each element's outermost atom lies at a depth of 0.0 Å for Sb, 0.1 Å for Dy and 0.3 Å for Ni", "hse06_gap_eV": 0.43, "r2scan_rvv10_gap_without_spin_orbit_coupling_eV": 0.41, "spin_orbit_coupling_included": true, "bare_ionisation_energy_eV": 3.86, "bare_electron_affinity_eV": 3.43}, "film": {"formula": "BaSrTi2O6", "space_group": "I4mm", "lattice_lengths_A": [5.577, 5.577, 7.928], "face": "(100)", "cells_in_the_ending": 1, "outer_planes_before_relaxing": "O₂, BaSrTi₂O₂ at 1.4 Å, O₄ at 2.8 Å (the cut goes through a plane of O₄, and leaves it partly filled, with O₂)", "on_the_relaxed_bare_face": "each element's outermost atom lies at a depth of 0.0 Å for O, 0.9 Å for Ba, 1.2 Å for Ti and 1.2 Å for Sr", "note": "The lattice lengths are the unstrained crystal's, and the bare levels the strained film's.", "hse06_gap_eV": 3.31, "r2scan_rvv10_gap_without_spin_orbit_coupling_eV": 2.23, "spin_orbit_coupling_included": true, "bare_ionisation_energy_eV": 7.15, "bare_electron_affinity_eV": 3.84}, "fit": "2 cells of BaSrTi₂O₆(100) on 3 of DyNiSb(110), with [001] along [1-1-2], in 84.0 Å² and 230 atoms; the film is strained by −2.3% and −2.8% in the plane and +1.9% along its normal", "values": {"valence_offset_eV": -3.11, "conduction_offset_eV": -0.24, "work_of_separation_J_per_m2": 1.66, "shortest_distance_across_A": 2.0, "interface_dipole_eV": 0.18, "alignment": "staggered (type II), with the lower conduction edge in BaSrTi₂O₆ and the higher valence edge in DyNiSb"}, "standard_errors": {"valence_offset_eV": 0.2, "conduction_offset_eV": 0.2, "interface_dipole_eV": 0.2}, "definitions": {"valence_offset_eV": "The film's valence edge less the substrate's.", "conduction_offset_eV": "The film's conduction edge less the substrate's.", "work_of_separation_J_per_m2": "The energy to part the interface into two relaxed slabs, with the film still strained.", "shortest_distance_across_A": "The shortest distance between an atom of the substrate and one of the film.", "interface_dipole_eV": "How far joining raises the film's levels against the substrate's, from where a common vacuum level puts them.", "standard_errors": "Rough allowances for tied endings, a field in a slab, charge in r²SCAN's bands or a semimetal's gap on the k-mesh. They aren't statistical, and leave out the method's own error."}, "search": ["the learned potential PET-MAD, with D3's dispersion, relaxed 32 placings, and has a work of separation of 1.69 J/m² for this one", "DyNiSb ends, before relaxing and in one cell of its face, in DyNiSb, DyNiSb at 2.2 Å", "BaSrTi₂O₆ ends, before relaxing and in one cell of its face, in O₂, BaSrTi₂O₂ at 1.4 Å, O₄ at 2.8 Å (the cut goes through a plane of O₄, and leaves it partly filled, with O₂)", "BaSrTi₂O₆'s indices are on its ordered cell's axes, and its (100) is the (110) face of its parent perovskite", "the potential has no spin, and was given Y in place of Dy"], "other_endings": [], "bonding": "shortest distance across 2.00 Å (O–Ni, the film's atom first); contacts within 1.17 times their covalent radii and 0.7 Å of both atoms' shortest: O–Ni 2.4 per nm² at 2.00–2.06 Å, O–Dy 7.1 per nm² at 2.16–2.54 Å, Ti–Sb 1.2 per nm² at 3.37 Å, Ba–Sb 2.4 per nm² at 3.53–3.60 Å, Sr–Sb 2.4 per nm² at 3.58–3.61 Å, Sr–Ni 1.2 per nm² at 3.67 Å", "structure": {"cell_A": [[4.45, 6.294, 0.0], [-8.901, 6.294, 0.0], [0.0, 0.0, 56.0]], "symbols": "Dy Ni Sb Dy Ni Sb Dy Ni Sb Dy Ni Sb Dy Ni Sb Dy Ni Sb Dy Ni Sb Dy Ni Sb Dy Ni Sb Dy Ni Sb Dy Ni Sb Dy Ni Sb Dy Ni Sb Dy Ni Sb Dy Ni Sb Dy Ni Sb Dy Ni Sb Dy Ni Sb Dy Ni Sb Dy Ni Sb Dy Ni Sb Dy Ni Sb Dy Ni Sb Dy Ni Sb Dy Ni Sb Dy Ni Sb Dy Ni Sb Dy Ni Sb Dy Ni Sb Dy Ni Sb O O Ba Sr Ti Ti O O O O O O Ba Sr Ti Ti O O O O O O Ba Sr Ti Ti O O O O O O Ba Sr Ti Ti O O O O O O Ba Sr Ti Ti O O O O O O Ba Sr Ti Ti O O O O O O Ba Sr Ti Ti O O O O O O Ba Sr Ti Ti O O O O O O Ba Sr Ti Ti O O O O O O Ba Sr Ti Ti O O O O O O Ba Sr Ti Ti O O O O O O Ba Sr Ti Ti O O O O O O Ba Sr Ti Ti O O O O O O Ba Sr Ti Ti O O O O", "substrate_atoms": 90, "positions_from_the_learned_potential_A": [[-2.23, 9.49, 7.42], [-4.45, 7.8, 7.61], [-2.23, 6.36, 7.36], [-4.45, 6.29, 9.68], [-2.23, 10.99, 9.67], [-4.45, 3.16, 9.65], [-2.23, 9.44, 11.91], [-0.0, 7.87, 11.91], [-2.23, 6.29, 11.91], [-4.45, 6.29, 14.13], [-6.68, 4.72, 14.13], [-4.45, 9.44, 14.13], [-2.23, 9.44, 16.36], [-4.45, 7.87, 16.36], [-2.23, 6.29, 16.36], [-4.45, 6.29, 18.58], [-6.68, 4.72, 18.58], [-4.45, 9.44, 18.58], [-2.23, 9.44, 20.81], [-4.45, 7.87, 20.81], [-2.23, 6.29, 20.81], [-4.43, 6.29, 23.08], [-2.21, 10.99, 23.06], [-4.41, 9.42, 23.03], [-2.24, 9.45, 25.37], [-4.44, 7.81, 25.34], [-2.19, 6.33, 25.41], [-4.44, 6.44, 27.76], [-2.21, 10.95, 27.63], [-4.63, 9.47, 27.51], [2.22, 3.19, 7.42], [-0.0, 1.51, 7.61], [-6.68, 6.36, 7.36], [-4.45, 12.58, 9.68], [2.22, 4.7, 9.67], [-4.45, 9.45, 9.65], [2.23, 3.15, 11.91], [-4.45, 7.87, 11.91], [-6.68, 6.29, 11.91], [0.0, 0.0, 14.13], [2.23, 4.72, 14.13], [-0.0, 3.15, 14.13], [2.23, 3.15, 16.36], [-0.0, 1.57, 16.36], [-6.68, 6.29, 16.36], [0.0, 0.0, 18.58], [2.23, 4.72, 18.58], [-0.0, 3.15, 18.58], [2.23, 3.15, 20.81], [-0.0, 1.57, 20.81], [-6.68, 6.29, 20.81], [-4.43, 12.57, 23.02], [2.21, 4.75, 22.98], [-0.02, 3.14, 22.99], [-6.66, 9.4, 25.12], [0.0, 1.58, 25.17], [-6.66, 6.27, 25.31], [4.37, 6.34, 27.45], [2.2, 4.61, 27.19], [0.07, 3.22, 27.29], [-2.23, 3.19, 7.42], [-0.0, 7.8, 7.61], [2.23, 6.36, 7.36], [0.0, 6.29, 9.68], [-2.23, 4.7, 9.67], [-0.0, 3.16, 9.65], [-2.23, 3.15, 11.91], [-0.0, 1.57, 11.91], [2.23, 6.29, 11.91], [-0.0, 6.29, 14.13], [-2.23, 4.72, 14.13], [-4.45, 3.15, 14.13], [-2.23, 3.15, 16.36], [0.0, 7.87, 16.36], [2.23, 6.29, 16.36], [-0.0, 6.29, 18.58], [-2.23, 4.72, 18.58], [-4.45, 3.15, 18.58], [-2.23, 3.15, 20.81], [0.0, 7.87, 20.81], [2.23, 6.29, 20.81], [-0.03, 6.31, 23.07], [-2.23, 4.73, 23.02], [-0.02, 9.44, 23.06], [-2.23, 3.19, 25.26], [-0.01, 7.88, 25.34], [2.21, 6.34, 25.22], [0.3, 6.42, 27.79], [-2.1, 4.72, 27.45], [-4.41, 3.27, 27.59], [-3.5, 2.5, 48.63], [1.41, 4.12, 48.64], [-3.26, 4.89, 47.76], [-1.04, 8.03, 47.41], [0.28, 4.75, 47.44], [-2.37, 1.87, 47.45], [-1.04, 3.31, 47.67], [1.2, 6.45, 47.42], [1.06, 4.07, 45.96], [-1.16, 5.73, 46.21], [-3.13, 2.54, 45.95], [-0.91, 0.91, 46.2], [1.18, 6.46, 44.64], [-1.04, 3.31, 44.62], [-4.42, 3.38, 44.69], [-2.14, 6.42, 44.68], [-1.03, 8.03, 44.72], [-3.23, 4.87, 44.63], [-3.25, 2.51, 43.24], [-1.02, 0.95, 43.27], [1.2, 4.09, 43.27], [-1.02, 5.67, 43.24], [-3.28, 4.9, 41.83], [-1.06, 8.04, 41.84], [0.03, 4.92, 41.83], [-2.19, 1.77, 41.83], [-1.03, 3.3, 41.83], [1.23, 6.43, 41.83], [1.2, 4.09, 40.4], [-1.02, 5.67, 40.43], [-3.25, 2.51, 40.43], [-1.02, 0.95, 40.4], [1.17, 6.47, 38.99], [-1.06, 3.32, 38.99], [-4.42, 3.35, 38.99], [-2.19, 6.49, 38.99], [-1.03, 8.02, 38.99], [-3.22, 4.85, 38.99], [-3.25, 2.51, 37.56], [-1.02, 0.95, 37.59], [1.2, 4.09, 37.59], [-1.02, 5.67, 37.56], [-3.28, 4.9, 36.15], [-1.06, 8.04, 36.15], [0.03, 4.92, 36.15], [-2.19, 1.77, 36.15], [-1.03, 3.3, 36.15], [1.23, 6.43, 36.15], [1.17, 4.09, 34.63], [-1.04, 5.69, 34.73], [-3.26, 2.5, 34.7], [-1.02, 0.94, 34.69], [1.17, 6.45, 33.36], [-1.05, 3.3, 33.37], [-4.39, 3.32, 33.3], [-2.19, 6.47, 33.41], [-1.07, 8.03, 33.29], [-3.2, 4.84, 33.3], [-3.34, 2.45, 31.81], [-1.12, 0.82, 31.88], [1.31, 4.19, 31.66], [-1.03, 5.69, 31.9], [-3.22, 4.82, 30.53], [-1.09, 8.06, 30.65], [-0.07, 4.94, 30.56], [-2.03, 1.62, 30.54], [-1.03, 3.22, 30.63], [0.93, 6.56, 30.09], [-1.12, 5.38, 29.05], [3.3, 7.06, 29.19], [-7.95, 5.65, 48.63], [-3.04, 7.27, 48.64], [1.19, 1.74, 47.76], [3.41, 4.88, 47.41], [-4.17, 7.89, 47.44], [-6.82, 5.02, 47.45], [-5.49, 6.46, 47.67], [-3.25, 9.6, 47.42], [-3.39, 7.21, 45.96], [-5.61, 8.87, 46.21], [-7.58, 5.69, 45.95], [-5.36, 4.06, 46.2], [-3.27, 9.61, 44.64], [-5.49, 6.46, 44.62], [0.03, 0.23, 44.69], [2.31, 3.27, 44.68], [3.42, 4.88, 44.72], [-7.68, 8.01, 44.63], [-7.7, 5.66, 43.24], [-5.47, 4.1, 43.27], [-3.25, 7.23, 43.27], [-5.47, 8.82, 43.24], [1.17, 1.75, 41.83], [3.39, 4.9, 41.84], [-4.42, 8.07, 41.83], [-6.64, 4.92, 41.83], [-5.48, 6.45, 41.83], [-3.22, 9.57, 41.83], [-3.25, 7.23, 40.4], [-5.47, 8.82, 40.43], [-7.7, 5.66, 40.43], [-5.47, 4.1, 40.4], [-3.28, 9.62, 38.99], [-5.51, 6.47, 38.99], [0.03, 0.2, 38.99], [2.26, 3.35, 38.99], [3.42, 4.87, 38.99], [-7.67, 8.0, 38.99], [-7.7, 5.66, 37.56], [-5.47, 4.1, 37.59], [-3.25, 7.23, 37.59], [-5.47, 8.82, 37.56], [1.17, 1.75, 36.15], [3.39, 4.9, 36.15], [-4.42, 8.07, 36.15], [-6.64, 4.92, 36.15], [-5.48, 6.45, 36.15], [-3.22, 9.57, 36.15], [-3.27, 7.23, 34.73], [-5.5, 8.79, 34.66], [-7.69, 5.7, 34.69], [-5.48, 4.11, 34.68], [-3.26, 9.62, 33.33], [-5.49, 6.47, 33.37], [0.07, 0.19, 33.37], [2.3, 3.31, 33.25], [-5.44, 11.16, 33.26], [1.12, 1.79, 33.2], [-7.62, 5.79, 31.83], [-5.42, 4.16, 31.82], [-3.33, 7.19, 31.97], [-5.53, 8.79, 31.78], [1.27, 1.81, 30.3], [-5.38, 11.16, 30.57], [-4.17, 7.99, 30.49], [-6.65, 4.98, 30.49], [-5.37, 6.47, 30.08], [-3.19, 9.64, 30.58], [-3.05, 7.26, 29.26], [-7.63, 5.63, 29.04]], "relaxed_positions_A": [[-2.23, 9.49, 7.42], [-4.45, 7.8, 7.61], [-2.23, 6.36, 7.36], [-4.45, 6.29, 9.68], [-2.23, 10.99, 9.67], [-4.45, 3.16, 9.65], [-2.23, 9.44, 11.91], [0.0, 7.87, 11.91], [-2.23, 6.29, 11.91], [-4.45, 6.29, 14.13], [-6.68, 4.72, 14.13], [-4.45, 9.44, 14.13], [-2.23, 9.44, 16.36], [-4.45, 7.87, 16.36], [-2.23, 6.29, 16.36], [-4.45, 6.29, 18.58], [-6.68, 4.72, 18.58], [-4.45, 9.44, 18.58], [-2.23, 9.44, 20.81], [-4.45, 7.87, 20.81], [-2.23, 6.29, 20.81], [-4.43, 6.29, 23.07], [-2.21, 11.0, 23.05], [-4.41, 9.43, 23.02], [-2.24, 9.44, 25.36], [-4.44, 7.81, 25.3], [-2.19, 6.31, 25.37], [-4.44, 6.42, 27.71], [-2.2, 10.96, 27.62], [-4.59, 9.48, 27.48], [2.22, 3.19, 7.42], [-0.0, 1.51, 7.61], [-6.68, 6.36, 7.36], [-4.45, 12.58, 9.68], [2.22, 4.7, 9.67], [-4.45, 9.45, 9.65], [2.23, 3.15, 11.91], [-4.45, 7.87, 11.91], [-6.68, 6.29, 11.91], [0.0, 0.0, 14.13], [2.23, 4.72, 14.13], [0.0, 3.15, 14.13], [2.23, 3.15, 16.36], [0.0, 1.57, 16.36], [-6.68, 6.29, 16.36], [0.0, 0.0, 18.58], [2.23, 4.72, 18.58], [0.0, 3.15, 18.58], [2.23, 3.15, 20.81], [0.0, 1.57, 20.81], [-6.68, 6.29, 20.81], [-4.43, 12.58, 23.02], [2.22, 4.75, 22.98], [-0.02, 3.15, 22.99], [-6.65, 9.38, 25.1], [0.0, 1.58, 25.17], [-6.65, 6.26, 25.3], [4.37, 6.31, 27.42], [2.2, 4.59, 27.16], [0.04, 3.27, 27.23], [-2.23, 3.19, 7.42], [-0.0, 7.8, 7.61], [2.23, 6.36, 7.36], [0.0, 6.29, 9.68], [-2.23, 4.7, 9.67], [-0.0, 3.16, 9.65], [-2.23, 3.15, 11.91], [0.0, 1.57, 11.91], [2.23, 6.29, 11.91], [0.0, 6.29, 14.13], [-2.23, 4.72, 14.13], [-4.45, 3.15, 14.13], [-2.23, 3.15, 16.36], [0.0, 7.87, 16.36], [2.23, 6.29, 16.36], [0.0, 6.29, 18.58], [-2.23, 4.72, 18.58], [-4.45, 3.15, 18.58], [-2.23, 3.15, 20.81], [0.0, 7.87, 20.81], [2.23, 6.29, 20.81], [-0.03, 6.31, 23.05], [-2.23, 4.73, 23.03], [-0.03, 9.44, 23.04], [-2.26, 3.16, 25.24], [-0.02, 7.86, 25.3], [2.19, 6.32, 25.19], [0.29, 6.42, 27.77], [-2.1, 4.7, 27.41], [-4.41, 3.26, 27.58], [-3.48, 2.5, 48.62], [1.42, 4.12, 48.62], [-3.25, 4.88, 47.74], [-1.03, 8.02, 47.39], [0.29, 4.74, 47.42], [-2.35, 1.87, 47.43], [-1.02, 3.3, 47.65], [1.21, 6.45, 47.4], [1.07, 4.06, 45.94], [-1.14, 5.72, 46.19], [-3.12, 2.54, 45.93], [-0.89, 0.9, 46.18], [1.2, 6.45, 44.62], [-1.03, 3.31, 44.6], [-4.41, 3.37, 44.67], [-2.13, 6.41, 44.66], [-1.02, 8.02, 44.7], [-3.22, 4.86, 44.61], [-3.24, 2.51, 43.22], [-1.01, 0.95, 43.25], [1.21, 4.08, 43.25], [-1.01, 5.66, 43.22], [-3.27, 4.89, 41.81], [-1.05, 8.04, 41.82], [0.04, 4.92, 41.81], [-2.18, 1.77, 41.81], [-1.02, 3.29, 41.81], [1.24, 6.42, 41.81], [1.21, 4.08, 40.38], [-1.01, 5.67, 40.41], [-3.24, 2.51, 40.41], [-1.01, 0.94, 40.38], [1.18, 6.46, 38.97], [-1.05, 3.32, 38.97], [-4.41, 3.34, 38.97], [-2.18, 6.49, 38.97], [-1.02, 8.01, 38.97], [-3.21, 4.85, 38.97], [-3.24, 2.51, 37.54], [-1.01, 0.95, 37.57], [1.21, 4.08, 37.57], [-1.01, 5.66, 37.54], [-3.27, 4.89, 36.13], [-1.05, 8.04, 36.13], [0.04, 4.92, 36.13], [-2.18, 1.77, 36.13], [-1.02, 3.29, 36.13], [1.24, 6.42, 36.13], [1.17, 4.09, 34.61], [-1.03, 5.7, 34.73], [-3.26, 2.5, 34.69], [-1.02, 0.95, 34.67], [1.19, 6.45, 33.33], [-1.04, 3.29, 33.34], [-4.38, 3.32, 33.28], [-2.18, 6.46, 33.39], [-1.07, 8.03, 33.26], [-3.18, 4.82, 33.28], [-3.35, 2.43, 31.76], [-1.12, 0.83, 31.85], [1.3, 4.19, 31.66], [-1.02, 5.69, 31.89], [-3.23, 4.83, 30.51], [-1.1, 8.03, 30.61], [-0.07, 4.94, 30.54], [-2.04, 1.63, 30.5], [-1.03, 3.23, 30.58], [0.99, 6.51, 30.06], [-1.14, 5.46, 29.07], [3.31, 7.1, 29.13], [-7.93, 5.64, 48.62], [-3.03, 7.27, 48.62], [1.2, 1.74, 47.74], [3.42, 4.88, 47.39], [-4.16, 7.89, 47.42], [-6.8, 5.02, 47.43], [-5.47, 6.45, 47.65], [-3.24, 9.6, 47.4], [-3.38, 7.21, 45.94], [-5.59, 8.87, 46.19], [-7.57, 5.68, 45.93], [-5.34, 4.05, 46.18], [-3.25, 9.6, 44.62], [-5.48, 6.46, 44.6], [0.04, 0.22, 44.67], [2.32, 3.27, 44.66], [3.43, 4.88, 44.7], [-7.67, 8.01, 44.61], [-7.69, 5.65, 43.22], [-5.46, 4.09, 43.25], [-3.24, 7.23, 43.25], [-5.46, 8.81, 43.22], [1.18, 1.74, 41.81], [3.4, 4.89, 41.82], [-4.41, 8.06, 41.81], [-6.63, 4.91, 41.81], [-5.47, 6.44, 41.81], [-3.21, 9.57, 41.81], [-3.24, 7.23, 40.38], [-5.46, 8.81, 40.41], [-7.69, 5.65, 40.41], [-5.46, 4.09, 40.38], [-3.27, 9.61, 38.97], [-5.5, 6.46, 38.97], [0.04, 0.2, 38.97], [2.27, 3.34, 38.97], [3.44, 4.87, 38.97], [-7.66, 7.99, 38.97], [-7.69, 5.65, 37.54], [-5.46, 4.09, 37.57], [-3.24, 7.23, 37.57], [-5.46, 8.81, 37.54], [1.18, 1.74, 36.13], [3.4, 4.89, 36.13], [-4.41, 8.06, 36.13], [-6.63, 4.91, 36.13], [-5.47, 6.44, 36.13], [-3.21, 9.57, 36.13], [-3.27, 7.23, 34.71], [-5.5, 8.8, 34.65], [-7.7, 5.69, 34.68], [-5.47, 4.11, 34.65], [-3.25, 9.62, 33.3], [-5.49, 6.47, 33.33], [0.08, 0.18, 33.34], [2.31, 3.31, 33.24], [-5.43, 11.16, 33.24], [1.13, 1.78, 33.18], [-7.64, 5.78, 31.8], [-5.43, 4.17, 31.81], [-3.33, 7.19, 31.94], [-5.52, 8.8, 31.75], [1.27, 1.79, 30.27], [-5.38, 11.18, 30.56], [-4.18, 7.99, 30.47], [-6.64, 4.97, 30.47], [-5.39, 6.48, 30.07], [-3.19, 9.63, 30.55], [-3.08, 7.27, 29.22], [-7.66, 5.65, 29.05]], "largest_force_eV_per_A": 0.04}, "notes_on_the_results": {"warnings": ["The slab of BaSrTi₂O₆ carries a field, by which its levels are put 0.20 eV lower at the interface than in its middle. The values are less sure for that.", "In the slab of BaSrTi₂O₆, the elements' potentials have shifted from the bulk's by amounts that differ by 0.25 eV, and their mean places its edges.", "BaSrTi₂O₆'s bare levels, and so the dipole, are those of its partly filled plane, and may be far from a real surface's. So may the line-up, where the crystals hardly bond.", "In r²SCAN's narrower gaps the two crystals' bands overlap, so charge that passes between them may make the offsets too small.", "The joined cell has rearranged, moving an atom of O in BaSrTi₂O₆ by 2.8 Å, and another search could end elsewhere."]}, "run_times": ["structure search with the learned potential PET-MAD and D3 (230 atoms): 608 s on 16 vCPUs (AMD EPYC).", "r²SCAN+rVV10 potentials and edges of a bulk crystal in our DFT code, 2 runs (3 to 10 atoms): 6 to 10 s each on 16 vCPUs (AMD EPYC).", "HSE06 band edges of a bulk crystal in our DFT code (3 atoms): 20 s on 16 vCPUs (AMD EPYC).", "HSE06 band edges of a bulk crystal in our DFT code (10 atoms): 11 s on 16 vCPUs (AMD EPYC).", "r²SCAN+rVV10 relaxation of a slab in our DFT code, 3 runs (90 to 230 atoms): 147 to 1,169 s each on 16 vCPUs (Intel Xeon).", "r²SCAN+rVV10 single point of a slab in our DFT code, 3 runs (90 to 230 atoms): 137 to 607 s each on 16 vCPUs (Intel Xeon)."]}